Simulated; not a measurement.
{"formula": "Cs2AgH3", "space_group": "C2/c", "property": "effective masses", "method": {"name": "r²SCAN without spin–orbit coupling or phonons, as the bare bands' conductivity masses, averaged over each edge's carriers at 300 K", "program": "The DFT code and BoltzTraP2 26.3.1", "known_error": "In our tests against HSE06 with spin–orbit coupling, r²SCAN's mean masses were 8% off for the electrons of 12 semiconductors and 13% off for the holes of nine, which were mostly too light."}, "notes": ["A carrier's mass is the harmonic mean over directions.", "The distance to the next band is the least at one k-point, among the states within 0.1 eV of the edge.", "Coordinates of k are in the reciprocal axes of the conventional cell.", "The remaining notes are on the crystal's structure and ground state.", "The gap in r²SCAN is typically 20 to 30% too narrow, by our tests."], "caution": "Some of these results are doubtful; see the notes after them.", "structure": {"cell": {"a": 11.29, "b": 7.381, "c": 8.532, "beta": 118.35}, "sites": [["Cs", "8f", 0.1607, 0.1788, 0.1836], ["Ag", "4e", 0, 0.5952, 0.25], ["H", "4e", 0, 0.8397, 0.25], ["H", "8f", 0.1361, 0.4754, 0.4261]], "relaxed_in": "r²SCAN", "starting_structure": "a guess, made by putting other elements into another crystal's structure, and relaxing or resizing it with learned potentials"}, "values": {"electron_mass_mₑ": 0.68, "electron_masses_by_direction_mₑ": {"along b": 0.57, "at 13° from a": 0.61, "at 13° from the normal to the ab plane": 0.97}, "electron_density_of_states_mass_mₑ": 0.69, "effective_density_of_conduction_states_at_300_K_per_cm3": 1.4e+19, "conduction_bottom_at": "zone-boundary point k = (1, 0, 0)", "distance_to_the_next_conduction_band_eV": 1.0, "hole_mass_mₑ": 2.4, "hole_masses_by_direction_mₑ": {"at 5° from [101]": 1.4, "along b": 3.2, "at 13° from [10−1]": 4.5}, "hole_density_of_states_mass_mₑ": 6.5, "effective_density_of_valence_states_at_300_K_per_cm3": 4.1e+20, "valence_top_at": "zone-boundary point k = (0.5, 0.5, 0)", "distance_to_the_next_valence_band_eV": 0.01}, "ground_state": {"method": "r²SCAN", "program": "dft", "energy_above_hull_meV_per_atom": 11, "magnetic_order": "none"}, "notes_on_the_results": {"notes": ["HSE06 puts the valence top at Γ, so the holes' masses may differ from these.", "The remaining notes are on the crystal's structure and ground state.", "The crystal lies 11 meV per atom above another structure of this formula, one from our own calculations in space group P2_1/c."]}, "run_times": {"this_property": ["r²SCAN single point with band energies, 5 runs (12 atoms, 36 k-points): from 6 s (bands at 55 k-points) to 13 s (bands at 320 k-points) on 16 vCPUs (Intel Xeon), summing to 53 s.", "r²SCAN single point with band energies (12 atoms, 36 k-points, bands at 1 k-point): 10 s on 4 vCPUs (Intel Xeon).", "BoltzTraP2, band interpolation and Boltzmann transport (12 atoms, 5 bands, 580 irreducible k-points): 4 s on 4 vCPUs (AMD EPYC).", "Together these used 15 vCPU-minutes."]}}